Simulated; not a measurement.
{"formula": "FrCeZnSe3", "space_group": "Cmcm", "property": "band gap", "method": {"name": "HSE06, without phonons or spin–orbit coupling", "program": "dft", "known_error": "We have no test on such magnets, and in our tests on 44 magnetic insulators of 3d metals HSE06 missed the measured gap by 0.7 eV on average."}, "notes": ["Whether the gap is direct is judged in the zone of the magnetic cell, which is twice as large as the crystal's primitive cell and folds its bands.", "Spin–orbit coupling, which is left out, splits a partly filled f shell, and may change this gap markedly.", "The remaining notes are on the crystal's structure and ground state.", "Nearly all the compounds of Fr from which the hull is built are copies of like elements' compounds, so a missing competing phase is likelier than usual.", "r²SCAN leaves the 4f electron of trivalent Ce at the Fermi level, which can make an insulator a metal. A partly filled 4f shell has several states in r²SCAN, and a calculation can end in one that is up to 0.1 eV per atom above the lowest.", "r²SCAN+rVV10 can choose the wrong magnetic order, or give one to a crystal that really has none."], "values": {"band_gap_eV": 3.05, "gap_type": "direct", "least_direct_gap_eV": 3.05, "band_gap_with_spin_orbit_eV": null}, "structure": {"cell": {"a": 4.275, "b": 16.035, "c": 11.327}, "sites": [["Fr", "4c", 0, 0.2607, 0.25], ["Ce", "4a", 0, 0, 0], ["Zn", "4c", 0, 0.5409, 0.25], ["Se", "4c", 0, 0.9485, 0.25], ["Se", "8f", 0, 0.3803, 0.5666]], "relaxed_in": "r²SCAN+rVV10", "starting_structure": "a guess, made by putting other elements into another crystal's structure, with its cell estimated from like compounds, by learned potentials and a fit to DFT's volumes"}, "ground_state": {"method": "r²SCAN+rVV10", "program": "dft", "energy_above_hull_meV_per_atom": 0, "band_gap_eV": 1.03, "band_gap_with_spin_orbit_eV": 0.99, "magnetic_order": "antiferromagnetic"}, "notes_on_the_results": {"notes": ["HSE06 with spin–orbit coupling isn't set up here for magnets. The change that the coupling makes in r²SCAN+rVV10 would leave a gap of 3.01 eV, but what it does to this partly filled shell there needn't hold in HSE06."]}, "run_times": {"this_property": ["HSE06 single point with band energies (24 atoms, 6 k-points, bands at 3 k-points, spin-polarised): 17 min on 32 vCPUs (AMD EPYC)."]}}